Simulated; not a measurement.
{"subject": "Diffusion of Ti along the Σ3 (112)[1-10] symmetric tilt boundary of W (bcc)", "series": ["Solutes and the host's own atoms diffusing along the Σ3 (112)[1-10] symmetric tilt boundary of W (bcc), in which the moving element changes", "Diffusion of Ti along grain boundaries of W (bcc), in which the boundary changes", "Diffusion of Ti along the Σ3 (112)[1-10] symmetric tilt boundary of metals, in which the host changes"], "method": "Plane-wave PAW r²SCAN, at a cutoff of 360 eV, with no spin–orbit coupling, zero-point energy, tunnelling or entropy. The periodic cell has 120 sites and one defect, 9.0 Å from its images. Its size is fixed, as are the atoms at its second boundary, 13.0 Å away. The perfect crystal's cell has 128 sites, and meshes that are about as dense. A learned potential proposed the defect's forms and the hops between them, some of several atoms at once, within about 4.5 Å of the boundary. An optimiser of ours then relaxed on r²SCAN's forces the forms that might be lowest, and the forms and saddles of the lowest routes, aiming at 0.03 eV/Å, on 6 k-points and with a Gaussian smearing of 0.25 eV. Those runs had no spin. It passed by those of the host's hops that the potential, corrected by the case's DFT results, put about 0.3 eV or more under their route's top. Hops in which atoms pass from site to site in a ring round the cell were left out. Each relaxed hop was traced from end to end, in steps that move no atom by more than about 1 Å, so a short one may have no points but its ends and its top. No frequencies were calculated. Each energy is a single point on 30 k-points, with a search for lower electronic states, extrapolated from a smearing of 0.15 eV. There the program solves a few k-points and interpolates to the rest, and the search's trials take a coarser mesh. The other methods are such single points on r²SCAN's deciding structures, on 30 k-points, scaled to their own volume of W: PBEsol (330 eV, lengths × 0.9952) and RPBE (330 eV, lengths × 1.0091). Lengths, charges and moments are r²SCAN's. A route is a chain of hops that carries Ti on without end, at least partly along the named direction, and its migration barrier is its highest point over that defect's lowest form. A guest and its vacancy or extra atom travel together, within about half the cell's width, so routes on which they part are left out. Each activation energy counts from the lowest state in its own cell, so where the boundary binds the mover it can have a higher one than the crystal and still carry more. An activation energy adds the cost of forming that defect from the lowest state of Ti in the same cell, with the host's atoms taken from or given to the perfect crystal.", "known_errors": "In random cases without a gap, a second search, twice as hard and on another potential, changed the easiest direction's value by 0.03 eV on average (2% of the mean value), and by over 0.1 eV in 4 of 32, and the other direction's by 0.02 eV on average (1% of the mean value), and by over 0.1 eV in 3 of 32. In tests, mostly of metals' grain boundaries, a new search in a cell of about twice the area changed the easiest direction's value by 0.15 eV on average (8% of the mean value), and by over 0.1 eV in 7 of 12, and the other direction's by 0.13 eV on average (6% of the mean value), and by over 0.1 eV in 3 of 11. One ordered boundary or interface at 0 K isn't a real one, which is more disordered and has many routes.", "lab_check": "This sort missed its lab check, of activation energies in metals. Differences between guests in one metal were off by 0.41 eV, or 148% of their measured size. Differences between metals' self-diffusion were off by 0.50 eV, or 54% of their measured size. Most guests' measurements are of the triple product, which includes segregation, and were compared with the route's top over the guest in the perfect crystal. The median of three of our higher-energy boundaries stood for a polycrystal. Each was taken in its easiest direction, though a real polycrystal needs the harder ones too.", "clean_boundary": {"method": "r²SCAN", "crystal": "bcc", "sigma": 3, "disorientation_deg": 60.0, "energy_J_m2": 0.831, "excess_volume_A": 0.09, "work_of_separation_J_m2": 6.65, "roomiest_hole_radius_A": 1.97, "roomiest_hole_radius_in_the_bulk_A": 1.77, "repeat_in_coincidence_cells": 1, "found_by": "A search of 3,727 trials on interatomic potentials, ranked by the learned PET-MAD, varied the grains' slide, the boundary's number of atoms and its repeat, at the crystal's composition. r²SCAN relaxed the lowest candidates, and this is the lowest of those that ended soundly, or the simplest that ties with it."}, "in_the_perfect_crystal": [{"defect": "Ti on a site", "searched": {"PET-MAD": {"starts": 5, "forms": 1}, "r²SCAN": {"forms": 1}}, "forms": [{"form": "A", "Ti": {"neighbours_A": {"W": [2.75, 2.75, 2.75, 2.75, 2.75, 2.75, 2.75, 2.75, 3.16, 3.16, 3.16, 3.16, 3.16, 3.16]}, "next_atom_beyond_those_A": 4.48, "Voronoi_volume_A3": 16.0, "from_the_nearest_W_site_A": 0.0, "Bader_charge_e": 1.28}, "over_the_lowest_form_eV": {"r²SCAN": 0.0}}], "lowest_form_over_the_lowest_state_of_Ti_here_eV": {"r²SCAN": 0.0, "PBEsol": 0.0, "RPBE": 0.0}}, {"defect": "Ti in place of W, with one W vacancy", "searched": {"PET-MAD": {"starts": 25, "forms": 5, "paths": 15}, "r²SCAN": {"forms": 4, "paths": 2, "further_tops_looked_at": 1}}, "forms": [{"form": "A", "Ti": {"neighbours_A": {"W": [2.75, 2.75, 2.75, 2.75, 2.75, 2.75, 2.76, 2.77, 3.16, 3.16, 3.16, 3.16, 3.16, 3.17]}, "next_atom_beyond_those_A": 4.48, "Voronoi_volume_A3": 16.0, "from_the_nearest_W_site_A": 0.0, "Bader_charge_e": 1.28}, "emptiest_W_site_before_it_was_emptied": {"neighbours_A": {"W": [2.74, 2.74, 2.74, 2.74, 2.74, 2.74, 2.74, 2.74, 3.17, 3.17, 3.17, 3.17, 3.17, 3.17]}, "next_atom_beyond_those_A": 4.48, "Voronoi_volume_A3": 15.9}, "nearest_atom_to_that_site_now_A": 2.71, "Ti_to_that_A": 5.25, "over_the_lowest_form_eV": {"r²SCAN": 0.0}}, {"form": "B", "Ti": {"neighbours_A": {"W": [2.75, 2.75, 2.75, 2.75, 2.76, 2.76, 2.76, 2.76, 3.15, 3.15, 3.15, 3.15, 3.16, 3.17]}, "next_atom_beyond_those_A": 4.47, "Voronoi_volume_A3": 16.0, "from_the_nearest_W_site_A": 0.01, "Bader_charge_e": 1.28}, "emptiest_W_site_before_it_was_emptied": {"neighbours_A": {"W": [2.74, 2.74, 2.74, 2.74, 2.74, 2.74, 2.74, 2.74, 3.17, 3.17, 3.17, 3.17, 3.17, 3.17]}, "next_atom_beyond_those_A": 4.48, "Voronoi_volume_A3": 15.9}, "nearest_atom_to_that_site_now_A": 2.71, "Ti_to_that_A": 4.47, "over_the_lowest_form_eV": {"r²SCAN": 0.03}}, {"form": "C", "Ti": {"neighbours_A": {"W": [2.75, 2.75, 2.75, 2.75, 2.75, 2.75, 2.75, 2.79, 3.16, 3.16, 3.16, 3.16, 3.16, 3.16]}, "next_atom_beyond_those_A": 4.48, "Voronoi_volume_A3": 16.0, "from_the_nearest_W_site_A": 0.0, "Bader_charge_e": 1.27}, "emptiest_W_site_before_it_was_emptied": {"neighbours_A": {"W": [2.74, 2.74, 2.74, 2.74, 2.74, 2.74, 2.74, 2.74, 3.17, 3.17, 3.17, 3.17, 3.17, 3.17]}, "next_atom_beyond_those_A": 4.48, "Voronoi_volume_A3": 15.9}, "nearest_atom_to_that_site_now_A": 2.7, "Ti_to_that_A": 5.49, "over_the_lowest_form_eV": {"r²SCAN": 0.1}}, {"form": "D", "Ti": {"neighbours_A": {"W": [2.73, 2.73, 2.73, 2.77, 2.77, 2.78, 2.84, 3.09, 3.09, 3.09, 3.21, 3.21, 3.21]}, "next_atom_beyond_those_A": 4.37, "Voronoi_volume_A3": 17.8, "from_the_nearest_W_site_A": 0.1, "Bader_charge_e": 1.3}, "emptiest_W_site_before_it_was_emptied": {"neighbours_A": {"W": [2.74, 2.74, 2.74, 2.74, 2.74, 2.74, 2.74, 2.74, 3.17, 3.17, 3.17, 3.17, 3.17, 3.17]}, "next_atom_beyond_those_A": 4.48, "Voronoi_volume_A3": 15.9}, "nearest_atom_to_that_site_now_A": 2.64, "Ti_to_that_A": 2.64, "over_the_lowest_form_eV": {"r²SCAN": 0.11}}], "lowest_form_over_the_lowest_state_of_Ti_here_eV": {"r²SCAN": 3.6, "PBEsol": 3.44, "RPBE": 3.23}, "main_hops": [{"hop": 1, "between_forms": ["D", "D"], "atoms_that_move_A": [["Ti", 2.54]], "Ti_at_the_top": {"neighbours_A": {"W": [2.69, 2.69, 2.69, 2.69, 2.69, 2.69]}, "next_atom_beyond_those_A": 3.4, "Voronoi_volume_A3": 19.8, "Bader_charge_e": 1.25}, "top_over_its_two_ends_eV": {"r²SCAN": [1.26, 1.26]}, "top_over_the_lowest_form_eV": {"r²SCAN": 1.38}}, {"hop": 2, "between_forms": ["D", "B"], "atoms_that_move_A": [["W", 2.67]], "W_at_the_top": {"neighbours_A": {"W": [2.67, 2.67, 2.67, 2.69, 2.7, 2.7]}, "next_atom_beyond_those_A": 3.26, "Voronoi_volume_A3": 19.5, "Bader_charge_e": 0.07}, "top_over_its_two_ends_eV": {"r²SCAN": [1.85, 1.94]}, "top_over_the_lowest_form_eV": {"r²SCAN": 1.97}}], "lowest_route_in_any_direction": {"hops_in_a_repeat": 7, "repeat_A": 2.74, "highest_hop": 2, "migration_barrier_eV": {"r²SCAN": 1.97, "PBEsol": 1.85, "RPBE": 1.75}}}, {"defect": "Ti as an interstitial, or on a site beside an interstitial W atom", "not_calculated": "The learned potential put this defect's forms, and any routes that it found, over 1 eV above another's."}], "at_the_boundary": [{"defect": "Ti on a site", "searched": {"PET-MAD": {"starts": 20, "forms": 4}, "r²SCAN": {"forms": 4}}, "forms": [{"form": "A", "Ti": {"height_A": 3.93, "neighbours_A": {"W": [2.72, 2.75, 2.75, 2.75, 2.75, 2.75, 2.76, 2.76, 3.13, 3.15, 3.15, 3.16, 3.16, 3.16]}, "next_atom_beyond_those_A": 4.46, "Voronoi_volume_A3": 15.9, "from_the_nearest_W_site_A": 0.01, "Bader_charge_e": 1.28}, "over_the_lowest_form_eV": {"r²SCAN": 0.0}}, {"form": "B", "Ti": {"height_A": 0.0, "neighbours_A": {"W": [2.76, 2.77, 2.78, 2.78, 2.8, 2.8, 2.8, 2.8, 3.17, 3.17, 3.18, 3.18, 3.21, 3.21]}, "next_atom_beyond_those_A": 4.48, "Voronoi_volume_A3": 16.6, "from_the_nearest_W_site_A": 0.01, "Bader_charge_e": 1.3}, "over_the_lowest_form_eV": {"r²SCAN": 0.01}}, {"form": "C", "Ti": {"height_A": 1.36, "neighbours_A": {"W": [2.73, 2.73, 2.74, 2.74, 2.74, 2.79, 2.82, 2.83, 3.12, 3.15, 3.15, 3.17, 3.17]}, "next_atom_beyond_those_A": 3.81, "Voronoi_volume_A3": 16.4, "from_the_nearest_W_site_A": 0.05, "Bader_charge_e": 1.25}, "over_the_lowest_form_eV": {"r²SCAN": 0.03}}], "lowest_form_over_the_lowest_state_of_Ti_here_eV": {"r²SCAN": 0.0, "PBEsol": 0.0, "RPBE": 0.0}}, {"defect": "Ti in place of W, with one W vacancy", "searched": {"PET-MAD": {"starts": 111, "forms": 86, "paths": 209}, "r²SCAN": {"forms": 17, "paths": 11, "further_tops_looked_at": 3}}, "forms": [{"form": "A", "Ti": {"height_A": 1.34, "neighbours_A": {"W": [2.68, 2.69, 2.69, 2.84, 2.9, 2.9, 2.99, 3.0, 3.02, 3.02]}, "next_atom_beyond_those_A": 3.32, "Voronoi_volume_A3": 18.5, "from_the_nearest_W_site_A": 0.31, "Bader_charge_e": 1.29}, "emptiest_W_site_before_it_was_emptied": {"height_A": 1.37, "neighbours_A": {"W": [2.72, 2.73, 2.73, 2.74, 2.74, 2.74, 2.79, 2.79, 3.15, 3.16, 3.16, 3.19, 3.19]}, "next_atom_beyond_those_A": 3.88, "Voronoi_volume_A3": 16.2}, "nearest_atom_to_that_site_now_A": 2.44, "Ti_to_that_A": 2.44, "over_the_lowest_form_eV": {"r²SCAN": 0.0}}, {"form": "B", "Ti": {"height_A": 1.17, "neighbours_A": {"W": [2.74, 2.77, 2.77, 2.79, 2.79, 2.8, 2.89, 3.09, 3.09, 3.24, 3.24, 3.24]}, "next_atom_beyond_those_A": 3.65, "Voronoi_volume_A3": 18.8, "from_the_nearest_W_site_A": 0.21, "Bader_charge_e": 1.26}, "emptiest_W_site_before_it_was_emptied": {"height_A": 1.37, "neighbours_A": {"W": [2.72, 2.73, 2.73, 2.74, 2.74, 2.74, 2.79, 2.79, 3.15, 3.16, 3.16, 3.19, 3.19]}, "next_atom_beyond_those_A": 3.88, "Voronoi_volume_A3": 16.2}, "nearest_atom_to_that_site_now_A": 2.54, "Ti_to_that_A": 2.54, "over_the_lowest_form_eV": {"r²SCAN": 0.07}}, {"form": "C", "Ti": {"height_A": 1.35, "neighbours_A": {"W": [2.71, 2.71, 2.76, 2.77, 2.79, 2.79, 2.85, 3.09, 3.09, 3.19, 3.23, 3.23]}, "next_atom_beyond_those_A": 3.68, "Voronoi_volume_A3": 18.2, "from_the_nearest_W_site_A": 0.1, "Bader_charge_e": 1.28}, "emptiest_W_site_before_it_was_emptied": {"height_A": 1.37, "neighbours_A": {"W": [2.72, 2.73, 2.73, 2.74, 2.74, 2.74, 2.79, 2.79, 3.15, 3.16, 3.16, 3.19, 3.19]}, "next_atom_beyond_those_A": 3.88, "Voronoi_volume_A3": 16.2}, "nearest_atom_to_that_site_now_A": 2.6, "Ti_to_that_A": 2.65, "over_the_lowest_form_eV": {"r²SCAN": 0.09}}, {"form": "D", "Ti": {"height_A": 2.61, "neighbours_A": {"W": [2.74, 2.74, 2.75, 2.75, 2.76, 2.77, 2.78, 2.8, 3.13, 3.15, 3.16, 3.16, 3.17, 3.19]}, "next_atom_beyond_those_A": 4.44, "Voronoi_volume_A3": 16.1, "from_the_nearest_W_site_A": 0.03, "Bader_charge_e": 1.28}, "emptiest_W_site_before_it_was_emptied": {"height_A": 1.37, "neighbours_A": {"W": [2.72, 2.73, 2.73, 2.74, 2.74, 2.74, 2.79, 2.79, 3.15, 3.16, 3.16, 3.19, 3.19]}, "next_atom_beyond_those_A": 3.88, "Voronoi_volume_A3": 16.2}, "nearest_atom_to_that_site_now_A": 2.59, "Ti_to_that_A": 4.65, "over_the_lowest_form_eV": {"r²SCAN": 0.1}}, {"form": "E", "Ti": {"height_A": 1.35, "neighbours_A": {"W": [2.73, 2.73, 2.73, 2.73, 2.74, 2.78, 2.84, 2.84, 3.11, 3.14, 3.14, 3.16, 3.17]}, "next_atom_beyond_those_A": 3.79, "Voronoi_volume_A3": 16.3, "from_the_nearest_W_site_A": 0.07, "Bader_charge_e": 1.26}, "emptiest_W_site_before_it_was_emptied": {"height_A": 1.37, "neighbours_A": {"W": [2.72, 2.73, 2.73, 2.74, 2.74, 2.74, 2.79, 2.79, 3.15, 3.16, 3.16, 3.19, 3.19]}, "next_atom_beyond_those_A": 3.88, "Voronoi_volume_A3": 16.2}, "nearest_atom_to_that_site_now_A": 2.6, "Ti_to_that_A": 5.24, "over_the_lowest_form_eV": {"r²SCAN": 0.12}}, {"form": "F", "Ti": {"height_A": 2.57, "neighbours_A": {"W": [2.73, 2.74, 2.75, 2.77, 2.77, 2.78, 2.87, 3.08, 3.09, 3.12, 3.2, 3.22, 3.22]}, "next_atom_beyond_those_A": 4.32, "Voronoi_volume_A3": 17.9, "from_the_nearest_W_site_A": 0.12, "Bader_charge_e": 1.29}, "emptiest_W_site_before_it_was_emptied": {"height_A": 1.37, "neighbours_A": {"W": [2.72, 2.73, 2.73, 2.74, 2.74, 2.74, 2.79, 2.79, 3.15, 3.16, 3.16, 3.19, 3.19]}, "next_atom_beyond_those_A": 3.88, "Voronoi_volume_A3": 16.2}, "nearest_atom_to_that_site_now_A": 2.59, "Ti_to_that_A": 2.61, "over_the_lowest_form_eV": {"r²SCAN": 0.13}}, {"form": "G", "Ti": {"height_A": 1.33, "neighbours_A": {"W": [2.7, 2.73, 2.73, 2.74, 2.75, 2.8, 2.84, 2.84, 3.12, 3.13, 3.13, 3.18, 3.18]}, "next_atom_beyond_those_A": 3.71, "Voronoi_volume_A3": 16.3, "from_the_nearest_W_site_A": 0.1, "Bader_charge_e": 1.25}, "emptiest_W_site_before_it_was_emptied": {"height_A": 1.37, "neighbours_A": {"W": [2.72, 2.73, 2.73, 2.74, 2.74, 2.74, 2.79, 2.79, 3.15, 3.16, 3.16, 3.19, 3.19]}, "next_atom_beyond_those_A": 3.88, "Voronoi_volume_A3": 16.2}, "nearest_atom_to_that_site_now_A": 2.59, "Ti_to_that_A": 3.92, "over_the_lowest_form_eV": {"r²SCAN": 0.19}}, {"form": "H", "Ti": {"height_A": 1.41, "neighbours_A": {"W": [2.69, 2.75, 2.75, 2.76, 2.84, 2.85, 2.98, 3.0, 3.01, 3.13, 3.15, 3.29]}, "next_atom_beyond_those_A": 3.69, "Voronoi_volume_A3": 18.4, "from_the_nearest_W_site_A": 0.23, "Bader_charge_e": 1.29}, "emptiest_W_site_before_it_was_emptied": {"height_A": 2.63, "neighbours_A": {"W": [2.73, 2.73, 2.74, 2.74, 2.74, 2.75, 2.75, 2.78, 3.16, 3.16, 3.16, 3.16, 3.17, 3.21]}, "next_atom_beyond_those_A": 4.47, "Voronoi_volume_A3": 15.9}, "nearest_atom_to_that_site_now_A": 2.56, "Ti_to_that_A": 2.56, "over_the_lowest_form_eV": {"r²SCAN": 0.59}}, {"form": "I", "Ti": {"height_A": 1.34, "neighbours_A": {"W": [2.73, 2.73, 2.74, 2.74, 2.75, 2.78, 2.8, 2.82, 3.13, 3.15, 3.16, 3.18, 3.18]}, "next_atom_beyond_those_A": 3.84, "Voronoi_volume_A3": 16.3, "from_the_nearest_W_site_A": 0.04, "Bader_charge_e": 1.25}, "emptiest_W_site_before_it_was_emptied": {"height_A": 2.63, "neighbours_A": {"W": [2.73, 2.73, 2.74, 2.74, 2.74, 2.75, 2.75, 2.78, 3.16, 3.16, 3.16, 3.16, 3.17, 3.21]}, "next_atom_beyond_those_A": 4.47, "Voronoi_volume_A3": 15.9}, "nearest_atom_to_that_site_now_A": 2.67, "Ti_to_that_A": 4.65, "over_the_lowest_form_eV": {"r²SCAN": 0.66}}], "lowest_form_over_the_lowest_state_of_Ti_here_eV": {"r²SCAN": 3.06, "PBEsol": 3.1, "RPBE": 2.82}, "main_hops": [{"hop": 1, "between_forms": ["A", "C"], "atoms_that_move_A": [["Ti", 2.34]], "Ti_at_the_top": {"height_A": 1.28, "neighbours_A": {"W": [2.67, 2.67, 2.69, 2.8, 2.8, 2.81, 3.07, 3.18, 3.18]}, "next_atom_beyond_those_A": 3.66, "Voronoi_volume_A3": 19.7, "Bader_charge_e": 1.26}, "top_over_its_two_ends_eV": {"r²SCAN": [0.75, 0.66]}, "top_over_the_lowest_form_eV": {"r²SCAN": 0.75}}, {"hop": 2, "between_forms": ["H", "F"], "atoms_that_move_A": [["Ti", 2.44]], "Ti_at_the_top": {"height_A": 1.99, "neighbours_A": {"W": [2.67, 2.69, 2.7, 2.71, 2.71, 2.72]}, "next_atom_beyond_those_A": 3.33, "Voronoi_volume_A3": 19.8, "Bader_charge_e": 1.24}, "top_over_its_two_ends_eV": {"r²SCAN": [0.67, 1.13]}, "top_over_the_lowest_form_eV": {"r²SCAN": 1.26}}, {"hop": 3, "between_forms": ["A", "one that isn't listed"], "atoms_that_move_A": [["W", 2.46]], "W_at_the_top": {"height_A": 0.34, "neighbours_A": {"W": [2.65, 2.65, 2.77, 2.78, 2.78, 2.98, 3.23, 3.23], "Ti": [3.04]}, "next_atom_beyond_those_A": 3.42, "Voronoi_volume_A3": 20.0, "Bader_charge_e": 0.04}, "top_over_the_lowest_form_eV": {"r²SCAN": 1.77}}, {"hop": 4, "between_forms": ["C", "G"], "atoms_that_move_A": [["W", 2.45]], "W_at_the_top": {"height_A": 0.26, "neighbours_A": {"W": [2.64, 2.64, 2.76, 2.77, 2.77, 3.17, 3.29, 3.29], "Ti": [3.0]}, "next_atom_beyond_those_A": 3.31, "Voronoi_volume_A3": 20.1, "Bader_charge_e": 0.06}, "top_over_its_two_ends_eV": {"r²SCAN": [1.71, 1.61]}, "top_over_the_lowest_form_eV": {"r²SCAN": 1.79}}, {"hop": 5, "between_forms": ["one that isn't listed", "E"], "atoms_that_move_A": [["W", 2.46]], "W_at_the_top": {"height_A": 0.31, "neighbours_A": {"W": [2.63, 2.63, 2.77, 2.77, 2.77, 2.98, 3.15, 3.25, 3.25]}, "next_atom_beyond_those_A": 3.41, "Voronoi_volume_A3": 20.1, "Bader_charge_e": 0.13}, "top_over_the_lowest_form_eV": {"r²SCAN": 1.8}}, {"hop": 6, "between_forms": ["H", "one that isn't listed"], "atoms_that_move_A": [["W", 2.58]], "W_at_the_top": {"height_A": 2.12, "neighbours_A": {"W": [2.64, 2.68, 2.7, 2.72, 2.73, 2.74]}, "next_atom_beyond_those_A": 3.14, "Voronoi_volume_A3": 19.4, "Bader_charge_e": 0.03}, "top_over_the_lowest_form_eV": {"r²SCAN": 1.81}}, {"hop": 7, "between_forms": ["one that isn't listed", "one that isn't listed"], "atoms_that_move_A": [["W", 2.6]], "W_at_the_top": {"height_A": 2.07, "neighbours_A": {"W": [2.65, 2.69, 2.69, 2.7, 2.7, 2.73]}, "next_atom_beyond_those_A": 3.2, "Voronoi_volume_A3": 19.4, "Bader_charge_e": 0.04}, "top_over_the_lowest_form_eV": {"r²SCAN": 1.82}}, {"hop": 8, "between_forms": ["I", "E"], "atoms_that_move_A": [["W", 2.63]], "W_at_the_top": {"height_A": 2.06, "neighbours_A": {"W": [2.66, 2.68, 2.68, 2.69, 2.69, 2.72]}, "next_atom_beyond_those_A": 3.23, "Voronoi_volume_A3": 19.4, "Bader_charge_e": 0.09}, "top_over_its_two_ends_eV": {"r²SCAN": [1.19, 1.73]}, "top_over_the_lowest_form_eV": {"r²SCAN": 1.85}}], "lowest_route_along_[1-10]": {"hops_in_a_repeat": 14, "repeat_A": {"[1-10]": 4.48, "[11-1]": 0.0}, "highest_hop": 8, "migration_barrier_eV": {"r²SCAN": 1.85, "PBEsol": 1.67, "RPBE": 1.63}}, "lowest_route_along_[11-1]": {"hops_in_a_repeat": 5, "repeat_A": {"[1-10]": 0.0, "[11-1]": 2.74}, "highest_hop": 4, "migration_barrier_eV": {"r²SCAN": 1.79, "PBEsol": 1.58, "RPBE": 1.56}}}, {"defect": "Ti as an interstitial, or on a site beside an interstitial W atom", "not_calculated": "The learned potential put this defect's forms, and any routes that it found, over 1 eV above another's."}], "result": {"in the perfect crystal": {"carried_in_r²SCAN_by": "Ti in place of W, with one W vacancy", "activation_energy_eV": {"r²SCAN": 5.57, "PBEsol": 5.29, "RPBE": 4.98}}, "along [1-10]": {"carried_in_r²SCAN_by": "Ti in place of W, with one W vacancy", "activation_energy_eV": {"r²SCAN": 4.91, "PBEsol": 4.77, "RPBE": 4.46}}, "along [11-1]": {"carried_in_r²SCAN_by": "Ti in place of W, with one W vacancy", "activation_energy_eV": {"r²SCAN": 4.85, "PBEsol": 4.68, "RPBE": 4.38}}, "segregation_energy_eV_negative_if_bound": {"r²SCAN": 0.14, "PBEsol": 0.14, "RPBE": 0.14}, "easiest_top_over_the_lowest_state_in_the_perfect_crystal_eV": {"r²SCAN": 4.99, "PBEsol": 4.82, "RPBE": 4.52}, "easiest_direction_less_the_perfect_crystal_eV": {"r²SCAN": -0.72, "PBEsol": -0.61, "RPBE": -0.6}, "agreement": "The methods agree on the sign. In r²SCAN, PBEsol and RPBE the activation energy is lower along the boundary. They span 0.12 eV, or 17% of the largest.", "with_the_segregation_energy_counted": {"about": "That difference plus the segregation energy is the change in the activation energy of the flux of Ti, while it's dilute and in equilibrium with the perfect crystal. A strongly bound one soon fills its sites, and then gains less.", "easiest_direction_less_the_perfect_crystal_eV": {"r²SCAN": -0.58, "PBEsol": -0.47, "RPBE": -0.45}, "agreement": "The methods agree on the sign. In r²SCAN, PBEsol and RPBE that flux has a lower activation energy along the boundary. They span 0.13 eV, or 22% of the largest."}, "log10_rates": {"about": "The common logarithm of (kT/h) exp(−E/kT), per second, with that activation energy as E. The prefactor is assumed, and entropies and correlation are left out, so it may be off by a few powers of ten.", "at_100_C": {"easiest direction": {"r²SCAN": -52.6, "PBEsol": -50.3, "RPBE": -46.3, "spread": 6.3}, "perfect crystal": {"r²SCAN": -62.3, "PBEsol": -58.6, "RPBE": -54.4, "spread": 7.9}}, "at_400_C": {"easiest direction": {"r²SCAN": -23.2, "PBEsol": -21.9, "RPBE": -19.6, "spread": 3.6}, "perfect crystal": {"r²SCAN": -28.6, "PBEsol": -26.5, "RPBE": -24.1, "spread": 4.5}}}}, "structures": {"of": "Ti in place of W, with one W vacancy, at the boundary, relaxed in r²SCAN", "cell_A": [[8.9633, 0.0, 0.0], [4.4816, 8.2333, 0.0], [0.0, 0.0, 26.0521]], "boundary_at_z_A": 13.03, "symbols": "W W W W W W W W W W W W W W W W W W W W W W W W W W W W W W W W W W W W W W W W W W W W W W W W W W W W W W W W W W W W W W W W W W W W W W W W W W W W W W W W W W W W W W W W W W W W W W W W W W W W W W W W W W W W W W W W W W W W W W Ti", "lowest_form_A": [[0.0, 0.48, 0.0], [2.24, 2.29, 1.37], [2.24, 2.29, 24.68], [4.48, 0.48, 0.0], [6.72, 2.29, 1.37], [6.72, 2.29, 24.68], [4.48, 3.22, 0.0], [6.72, 5.03, 1.37], [6.72, 5.03, 24.68], [4.48, 5.97, 0.0], [6.72, 7.78, 1.37], [6.72, 7.78, 24.68], [8.96, 3.22, 0.0], [11.2, 5.03, 1.37], [11.2, 5.03, 24.68], [8.96, 5.97, 0.0], [11.2, 7.78, 1.37], [11.2, 7.78, 24.68], [-0.0, 1.38, 2.64], [2.24, 0.46, 3.94], [0.0, 2.3, 5.23], [2.24, 1.39, 6.53], [-0.0, 0.47, 7.81], [2.24, 2.3, 9.12], [-0.02, 1.4, 10.38], [-0.01, 2.26, 13.02], [2.25, 0.42, 14.35], [0.01, 1.36, 15.64], [2.24, 2.28, 16.91], [0.01, 0.45, 18.23], [2.24, 1.37, 19.52], [0.0, 2.28, 20.82], [2.24, 0.45, 22.11], [0.0, 1.38, 23.41], [4.48, 1.38, 2.64], [6.72, 0.46, 3.94], [4.48, 2.3, 5.23], [6.72, 1.38, 6.52], [4.49, 0.47, 7.81], [6.72, 2.3, 9.12], [4.51, 1.4, 10.38], [6.73, 0.44, 11.67], [4.5, 2.26, 13.02], [6.73, 0.44, 14.4], [4.48, 1.36, 15.64], [6.73, 2.28, 16.94], [4.48, 0.45, 18.23], [6.72, 1.37, 19.53], [4.48, 2.28, 20.82], [6.72, 0.45, 22.12], [4.48, 1.38, 23.41], [4.48, 4.13, 2.64], [6.72, 3.2, 3.94], [4.49, 5.04, 5.23], [6.72, 4.12, 6.54], [4.48, 3.22, 7.82], [6.72, 5.05, 9.12], [4.45, 4.1, 10.43], [6.73, 3.25, 11.64], [4.49, 5.02, 13.0], [6.73, 3.18, 14.37], [4.47, 4.09, 15.64], [6.73, 5.02, 16.94], [4.48, 3.2, 18.22], [6.72, 4.11, 19.52], [4.48, 5.02, 20.83], [6.72, 3.19, 22.12], [4.48, 4.12, 23.41], [4.48, 6.87, 2.64], [6.72, 5.94, 3.94], [4.49, 7.78, 5.23], [6.72, 6.88, 6.54], [4.48, 5.96, 7.82], [6.72, 7.8, 9.12], [4.51, 6.88, 10.41], [6.73, 6.0, 11.67], [4.47, 7.77, 13.03], [6.73, 5.92, 14.39], [4.48, 6.84, 15.65], [6.73, 7.77, 16.92], [4.49, 5.94, 18.23], [6.72, 6.85, 19.52], [4.48, 7.77, 20.82], [6.72, 5.94, 22.11], [4.48, 6.87, 23.42], [8.96, 4.13, 2.64], [11.2, 3.2, 3.94], [8.96, 5.04, 5.23], [11.21, 4.13, 6.52], [8.97, 3.22, 7.82], [11.21, 5.03, 9.14], [9.0, 4.1, 10.43], [8.96, 5.02, 13.01], [11.21, 3.19, 14.26], [8.98, 4.09, 15.64], [11.21, 5.02, 16.92], [8.97, 3.2, 18.22], [11.21, 4.11, 19.52], [8.96, 5.02, 20.83], [11.2, 3.19, 22.11], [8.96, 4.12, 23.41], [8.96, 6.87, 2.64], [11.2, 5.95, 3.94], [8.96, 7.78, 5.23], [11.2, 6.86, 6.53], [8.97, 5.96, 7.82], [11.21, 7.78, 9.11], [8.95, 6.88, 10.41], [11.21, 5.92, 11.66], [8.98, 7.77, 13.03], [11.21, 5.93, 14.38], [8.97, 6.84, 15.65], [11.21, 7.77, 16.94], [8.97, 5.94, 18.23], [11.21, 6.85, 19.53], [8.96, 7.77, 20.82], [11.2, 5.94, 22.11], [8.96, 6.87, 23.42], [2.25, 0.76, 11.69]], "top_of_the_easiest_route_A": [[0.0, 0.48, 0.0], [2.24, 2.29, 1.37], [2.24, 2.29, 24.68], [4.48, 0.48, 0.0], [6.72, 2.29, 1.37], [6.72, 2.29, 24.68], [4.48, 3.22, 0.0], [6.72, 5.03, 1.37], [6.72, 5.03, 24.68], [4.48, 5.97, 0.0], [6.72, 7.78, 1.37], [6.72, 7.78, 24.68], [8.96, 3.22, 0.0], [11.2, 5.03, 1.37], [11.2, 5.03, 24.68], [8.96, 5.97, 0.0], [11.2, 7.78, 1.37], [11.2, 7.78, 24.68], [0.0, 1.38, 2.64], [2.24, 0.45, 3.94], [-0.0, 2.29, 5.23], [2.24, 1.38, 6.52], [-0.0, 0.46, 7.83], [2.24, 2.29, 9.12], [-0.01, 1.36, 10.4], [-0.01, 2.24, 13.02], [2.24, 0.48, 14.41], [-0.0, 1.36, 15.65], [2.24, 2.31, 16.94], [0.0, 0.46, 18.23], [2.24, 1.37, 19.52], [-0.0, 2.29, 20.82], [2.24, 0.45, 22.11], [0.0, 1.38, 23.41], [4.48, 1.38, 2.64], [6.72, 0.45, 3.94], [4.49, 2.29, 5.23], [6.72, 1.38, 6.53], [4.49, 0.46, 7.83], [6.72, 2.29, 9.12], [4.5, 1.36, 10.4], [6.72, 0.48, 11.66], [4.49, 2.24, 13.02], [6.72, 0.46, 14.4], [4.49, 1.36, 15.65], [6.72, 2.29, 16.94], [4.48, 0.46, 18.23], [6.72, 1.37, 19.52], [4.49, 2.29, 20.82], [6.72, 0.45, 22.11], [4.48, 1.38, 23.41], [4.48, 4.12, 2.64], [6.72, 3.2, 3.94], [4.48, 5.04, 5.23], [6.72, 4.12, 6.54], [4.48, 3.21, 7.82], [6.72, 5.04, 9.13], [4.51, 4.11, 10.41], [6.72, 3.29, 11.68], [4.42, 4.93, 13.03], [6.72, 3.21, 14.38], [4.51, 4.12, 15.63], [6.72, 5.04, 16.91], [4.48, 3.2, 18.23], [6.72, 4.12, 19.51], [4.48, 5.03, 20.82], [6.72, 3.2, 22.11], [4.48, 4.12, 23.41], [4.48, 6.87, 2.64], [6.72, 5.94, 3.94], [4.48, 7.78, 5.23], [6.72, 6.87, 6.53], [4.48, 5.95, 7.83], [6.72, 7.76, 9.11], [4.54, 6.84, 10.45], [4.44, 7.74, 13.03], [6.72, 6.18, 13.29], [4.51, 6.83, 15.63], [6.72, 7.76, 16.9], [4.49, 5.95, 18.22], [6.72, 6.86, 19.52], [4.48, 7.77, 20.82], [6.72, 5.94, 22.11], [4.48, 6.87, 23.41], [8.96, 4.12, 2.64], [11.2, 3.2, 3.94], [8.96, 5.04, 5.23], [11.2, 4.12, 6.52], [8.97, 3.21, 7.82], [11.2, 5.04, 9.11], [8.94, 4.12, 10.41], [11.21, 3.23, 11.66], [9.03, 4.93, 13.03], [11.2, 3.18, 14.39], [8.94, 4.12, 15.63], [11.21, 5.03, 16.94], [8.97, 3.2, 18.23], [11.2, 4.12, 19.53], [8.96, 5.03, 20.82], [11.2, 3.2, 22.11], [8.96, 4.12, 23.41], [8.96, 6.87, 2.64], [11.2, 5.94, 3.94], [8.96, 7.78, 5.23], [11.2, 6.86, 6.53], [8.96, 5.95, 7.83], [11.21, 7.77, 9.12], [8.9, 6.84, 10.45], [11.21, 5.94, 11.64], [9.01, 7.74, 13.03], [11.21, 5.94, 14.4], [8.94, 6.83, 15.63], [11.21, 7.77, 16.94], [8.96, 5.95, 18.22], [11.2, 6.86, 19.52], [8.96, 7.77, 20.82], [11.2, 5.94, 22.11], [8.96, 6.87, 23.41], [2.24, 0.48, 11.68]]}, "run_times": ["search for forms and paths on the learned potential PET-MAD, 18 runs (119 to 129 atoms): 2 to 1,640 s each on 8 vCPUs (AMD EPYC, Intel Xeon).", "search for forms and paths on the learned potential PET-MAD, 2 runs (119 to 121 atoms): 821 to 2,585 s each on 16 vCPUs (AMD EPYC, Intel Xeon).", "force constants on the learned potential PET-MAD, from which DFT's optimiser starts, 14 runs (119 to 120 atoms): 28 to 167 s each on 8 vCPUs (AMD EPYC, Intel Xeon).", "r²SCAN relaxations of forms, paths and saddles in the DFT code, 16 runs (119 to 120 atoms): 9 to 80 s each on one H100.", "r²SCAN single point, with a search for lower electronic states, in the DFT code, 22 runs (119 to 128 atoms): 36 to 46 s each on one H100.", "PBEsol stresses of the perfect crystal, for its lattice, in the DFT code (1 atoms): 4 s on 16 vCPUs (AMD EPYC).", "PBEsol single point, with a search for lower electronic states, in the DFT code, 7 runs (119 to 120 atoms): 21 to 26 s each on one H100.", "RPBE stresses of the perfect crystal, for its lattice, in the DFT code (1 atoms): 5 s on 16 vCPUs (AMD EPYC).", "RPBE single point, with a search for lower electronic states, in the DFT code, 7 runs (119 to 120 atoms): 21 to 30 s each on one H100.", "PBEsol single point, with a search for lower electronic states, in the DFT code, 2 runs (120 to 128 atoms): 88 to 232 s each on 16 vCPUs (AMD EPYC).", "RPBE single point, with a search for lower electronic states, in the DFT code, 2 runs (120 to 128 atoms): 81 to 228 s each on 16 vCPUs (AMD EPYC).", "r²SCAN relaxations of forms, paths and saddles in the DFT code, 5 runs (127 to 128 atoms): 152 to 631 s each on 8 vCPUs (AMD EPYC).", "PBEsol single point, with a search for lower electronic states, in the DFT code, 4 runs (127 to 128 atoms): 13 to 20 s each on one H200.", "RPBE single point, with a search for lower electronic states, in the DFT code, 4 runs (127 to 128 atoms): 18 to 21 s each on one H200.", "r²SCAN single point, with a search for lower electronic states, in the DFT code, 7 runs (127 to 128 atoms): 248 to 293 s each on 16 vCPUs (AMD EPYC)."]}